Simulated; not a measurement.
{"material": "P6₃/mmc WS₂(0001) on P-3m1 TiS₂(0001)", "family": "junctions of semiconductors and insulators", "design": {"substrate": "TiS2", "film": "WS2", "fit": 1}, "method": "One abrupt interface between two stoichiometric slabs in vacuum, at 0 K, with the film strained to the substrate. Indices are on the axes of each space group's standard setting. Each crystal was relaxed beforehand in r²SCAN+rVV10 in VASP. The learned potential PET-MAD ranked its faces and endings, and with D3 chose the arrangement, and but for magnetic metals and some other magnets set the film's thinning and inner displacements and each slab's far face, which DFT holds as they are. r²SCAN+rVV10 in our DFT code (PAW, 480 eV, dipole correction) relaxed up to 6 Å on each side of the interface, and the same atoms of each slab alone, for up to three pairs of endings. The values are those of the pair with the highest work of separation less the cost of its two cuts, which is the potential's less what the bare slabs gain in DFT. Band edges are those of the unstrained bulk crystals in HSE06, plus any spin–orbit shift from r²SCAN in VASP, lined up by the atoms' potentials in each slab's middle, and followed to the interface along any field there.", "check_against_measurements": {"summary": "The valence offsets were compared with published measurements on 103 pairs, whatever face was measured, and the conduction offsets on 40, many of them derived from measured gaps. They were 0.91 and 0.93 eV off (root mean square). Half of the valence offsets were within 0.38 eV, but 19 missed by over 1 eV, and the worst by 3.9 eV. Sorted afterwards, those with a face that is said to be made neutral by a partly filled plane, or with a warning of a field, did no better than predicting no change, and those with a gap of over 6 eV were about 1.2 eV off. The work and the dipole are unchecked. About a fifth of the library was added after this comparison: most of its magnets, ordered alloys and semimetals, every crystal of over 24 atoms, and those with Pr, Nd or a noble gas.", "properties": {"valence offset": {"bar": "missed, with a mean error in a change of 0.92 eV, against a bar of 0.35 and 1.76 for predicting no change", "least_change_taken_as_resolved": "0.95 eV"}, "conduction offset": {"bar": "missed, with a mean error in a change of 0.70 eV, against a bar of 0.35 and 1.42 for predicting no change", "least_change_taken_as_resolved": "0.95 eV"}}}, "warnings": ["Nothing tests how far the two crystals would react in time, or whether this interface could be grown. Other faces, endings or oxygen contents can give very different values."], "caution": "Some of these results are doubtful; see the notes after them.", "substrate": {"formula": "TiS2", "space_group": "P-3m1", "lattice_lengths_A": [3.412, 3.412, 5.724], "face": "(0001)", "cells_in_the_ending": 1, "outer_planes_before_relaxing": "S, Ti at 1.4 Å, S at 2.8 Å", "on_the_relaxed_bare_face": "each element's outermost atom lies at a depth of 0.0 Å for S and 1.4 Å for Ti", "hse06_gap_eV": 0.61, "r2scan_rvv10_gap_without_spin_orbit_coupling_eV": 0.12, "spin_orbit_coupling_included": false, "bare_ionisation_energy_eV": 6.28, "bare_electron_affinity_eV": 5.67}, "film": {"formula": "WS2", "space_group": "P6_3/mmc", "lattice_lengths_A": [3.167, 3.167, 12.419], "face": "(0001)", "cells_in_the_ending": 1, "outer_planes_before_relaxing": "S, W at 1.6 Å", "on_the_relaxed_bare_face": "each element's outermost atom lies at a depth of 0.0 Å for S and 1.6 Å for W", "note": "The lattice lengths are the unstrained crystal's, and the bare levels the strained film's.", "hse06_gap_eV": 1.5, "r2scan_rvv10_gap_without_spin_orbit_coupling_eV": 1.11, "spin_orbit_coupling_included": true, "bare_ionisation_energy_eV": 5.17, "bare_electron_affinity_eV": 3.66}, "fit": "9 cells of WS₂(0001) on 7 of TiS₂(0001), with [1-210] along [5-4-10], in 70.6 Å² and 192 atoms; the film is strained by −5.0% and −5.0% in the plane and +3.2% along its normal", "values": {"valence_offset_eV": 0.71, "conduction_offset_eV": 1.6, "work_of_separation_J_per_m2": 0.32, "shortest_distance_across_A": 3.29, "interface_dipole_eV": -0.41, "alignment": "a broken gap (type III), with the lower conduction edge in TiS₂ and the higher valence edge in WS₂"}, "standard_errors": {"valence_offset_eV": 0.2, "conduction_offset_eV": 0.2, "interface_dipole_eV": 0.2}, "definitions": {"valence_offset_eV": "The film's valence edge less the substrate's.", "conduction_offset_eV": "The film's conduction edge less the substrate's.", "work_of_separation_J_per_m2": "The energy to part the interface into two relaxed slabs, with the film still strained.", "shortest_distance_across_A": "The shortest distance between an atom of the substrate and one of the film.", "interface_dipole_eV": "How far joining raises the film's levels against the substrate's, from where a common vacuum level puts them.", "standard_errors": "Rough allowances for tied endings, a field in a slab, charge in r²SCAN's bands or a semimetal's gap on the k-mesh. They aren't statistical, and leave out the method's own error."}, "search": ["the learned potential PET-MAD, with D3's dispersion, relaxed 32 placings, and has a work of separation of 0.48 J/m² for this one", "TiS₂ ends, before relaxing and in one cell of its face, in S, Ti at 1.4 Å, S at 2.8 Å", "WS₂ ends, before relaxing and in one cell of its face, in S, W at 1.6 Å"], "other_endings": [], "bonding": "shortest distance across 3.29 Å (S–S, the film's atom first); contacts within 1.17 times their covalent radii and 0.7 Å of both atoms' shortest: none", "structure": {"cell_A": [[-1.706, 8.865, 0.0], [-6.824, -5.91, 0.0], [0.0, 0.0, 60.48]], "symbols": "S Ti S S Ti S S Ti S S Ti S S Ti S S Ti S S Ti S S Ti S S Ti S S Ti S S Ti S S Ti S S Ti S S Ti S S Ti S S Ti S S Ti S S Ti S S Ti S S Ti S S Ti S S Ti S S Ti S S Ti S S Ti S S Ti S S Ti S S Ti S S W S S W S S W S S W S S W S S W S S W S S W S S W S S W S S W S S W S S W S S W S S W S S W S S W S S W S S W S S W S S W S S W S S W S S W S S W S S W S S W S S W S S W S S W S S W S S W S S W S S W S S W S S W S", "substrate_atoms": 84, "positions_from_the_learned_potential_A": [[-3.41, -1.98, 7.53], [-5.12, -2.97, 8.94], [-5.12, -0.99, 10.35], [-3.41, -1.97, 13.26], [-5.12, -2.96, 14.66], [-5.12, -0.98, 16.07], [-3.41, -1.97, 18.98], [-5.12, -2.96, 20.39], [-5.12, -0.98, 21.79], [-3.42, -1.95, 24.7], [-5.12, -2.95, 26.09], [-5.13, -0.97, 27.51], [-5.12, 0.98, 7.53], [-6.83, -0.01, 8.94], [-6.83, 1.97, 10.35], [-5.12, 0.98, 13.26], [-6.82, -0.0, 14.66], [-6.82, 1.97, 16.07], [-5.12, 0.98, 18.98], [-6.82, -0.0, 20.39], [-6.82, 1.97, 21.79], [-5.12, 1.0, 24.7], [-6.82, 0.01, 26.09], [-6.82, 1.97, 27.5], [-1.71, 0.98, 7.53], [-3.42, -0.01, 8.94], [-3.41, 1.97, 10.35], [-1.71, 0.98, 13.26], [-3.41, -0.0, 14.66], [-3.41, 1.97, 16.07], [-1.71, 0.98, 18.98], [-3.41, -0.0, 20.39], [-3.41, 1.97, 21.79], [-1.71, 0.99, 24.7], [-3.41, 0.01, 26.11], [-3.41, 1.99, 27.51], [-3.41, 3.93, 7.53], [-5.12, 2.94, 8.94], [-5.12, 4.92, 10.35], [-3.41, 3.94, 13.26], [-5.12, 2.96, 14.66], [-5.12, 4.93, 16.07], [-3.41, 3.94, 18.98], [-5.12, 2.96, 20.39], [-5.12, 4.93, 21.79], [-3.41, 3.96, 24.69], [-5.12, 2.97, 26.09], [-5.13, 4.95, 27.49], [-6.83, 3.93, 7.53], [-1.71, 8.85, 8.94], [-6.83, -3.94, 10.35], [-6.82, 3.94, 13.26], [0.0, 0.0, 14.66], [-6.82, -3.94, 16.07], [-6.82, 3.94, 18.98], [0.0, 0.0, 20.39], [-6.82, -3.94, 21.79], [-6.83, 3.95, 24.7], [-0.0, 0.01, 26.11], [-6.83, -3.93, 27.51], [-6.83, -1.98, 7.53], [-1.71, 2.94, 8.94], [-1.71, 4.92, 10.35], [-6.82, -1.97, 13.26], [-1.71, 2.96, 14.66], [-1.71, 4.93, 16.07], [-6.82, -1.97, 18.98], [-1.71, 2.96, 20.39], [-1.71, 4.93, 21.79], [-6.83, -1.96, 24.69], [-1.71, 2.96, 26.09], [-1.71, 4.94, 27.51], [-1.71, 6.89, 7.53], [-3.42, 5.9, 8.94], [-1.71, -0.99, 10.35], [-1.71, 6.9, 13.26], [-3.41, 5.91, 14.66], [-1.71, -0.98, 16.07], [-1.71, 6.9, 18.98], [-3.41, 5.91, 20.39], [-1.71, -0.98, 21.79], [-1.71, 6.91, 24.7], [-3.41, 5.92, 26.1], [-1.71, -0.98, 27.52], [-4.84, -0.07, 52.95], [-6.54, -0.4, 51.33], [-4.84, -0.07, 49.71], [-6.54, -0.39, 46.63], [-4.84, -0.07, 45.01], [-6.54, -0.39, 43.39], [-4.84, -0.07, 40.21], [-6.54, -0.4, 38.59], [-4.84, -0.07, 36.97], [-6.55, -0.4, 33.9], [-4.84, -0.08, 32.28], [-6.55, -0.4, 30.66], [-7.68, 0.92, 52.95], [-2.56, 6.5, 51.33], [-7.68, 0.91, 49.71], [-2.56, 6.5, 46.63], [-7.68, 0.92, 45.01], [-2.56, 6.5, 43.39], [-7.68, 0.92, 40.21], [-2.56, 6.5, 38.59], [-7.68, 0.92, 36.97], [-2.57, 6.49, 33.91], [-7.69, 0.91, 32.28], [-2.56, 6.49, 30.66], [-1.99, -1.05, 52.95], [-3.7, -1.38, 51.33], [-2.0, -1.06, 49.71], [-3.7, -1.38, 46.63], [-1.99, -1.05, 45.01], [-3.7, -1.38, 43.39], [-1.99, -1.05, 40.21], [-3.7, -1.38, 38.59], [-1.99, -1.05, 36.97], [-3.7, -1.38, 33.91], [-2.0, -1.06, 32.28], [-3.7, -1.39, 30.66], [-5.41, 2.89, 52.95], [-7.11, 2.56, 51.33], [-5.41, 2.88, 49.71], [-7.11, 2.56, 46.63], [-5.4, 2.89, 45.01], [-7.11, 2.56, 43.39], [-5.41, 2.89, 40.21], [-7.11, 2.56, 38.59], [-5.41, 2.89, 36.97], [-7.12, 2.55, 33.91], [-5.41, 2.88, 32.3], [-7.12, 2.56, 30.67], [-6.54, -4.99, 52.95], [-1.43, 0.59, 51.33], [-6.54, -5.0, 49.71], [-1.42, 0.59, 46.63], [-6.54, -4.99, 45.01], [-1.42, 0.59, 43.39], [-6.54, -4.99, 40.21], [-1.42, 0.59, 38.59], [-6.54, -4.99, 36.97], [-1.43, 0.59, 33.91], [-6.55, -4.99, 32.29], [-1.43, 0.59, 30.66], [-2.56, 1.9, 52.95], [-4.27, 1.57, 51.33], [-2.56, 1.9, 49.71], [-4.27, 1.58, 46.63], [-2.56, 1.9, 45.01], [-4.27, 1.58, 43.39], [-2.56, 1.9, 40.21], [-4.27, 1.57, 38.59], [-2.56, 1.9, 36.97], [-4.27, 1.56, 33.91], [-2.57, 1.89, 32.29], [-4.28, 1.56, 30.67], [-4.27, -3.02, 52.95], [-5.98, -3.35, 51.33], [-4.27, -3.03, 49.71], [-5.97, -3.35, 46.63], [-4.27, -3.02, 45.01], [-5.97, -3.35, 43.39], [-4.27, -3.02, 40.21], [-5.97, -3.35, 38.59], [-4.27, -3.02, 36.97], [-5.98, -3.35, 33.91], [-4.27, -3.03, 32.29], [-5.97, -3.35, 30.67], [-7.11, -2.04, 52.95], [-1.99, 3.54, 51.33], [-7.11, -2.04, 49.71], [-1.99, 3.55, 46.63], [-7.11, -2.04, 45.01], [-1.99, 3.55, 43.39], [-7.11, -2.04, 40.21], [-1.99, 3.54, 38.59], [-7.11, -2.04, 36.97], [-2.0, 3.54, 33.9], [-7.11, -2.04, 32.28], [-2.0, 3.53, 30.66], [-3.13, 4.86, 52.95], [-4.84, 4.53, 51.33], [-3.13, 4.85, 49.71], [-4.83, 4.53, 46.63], [-3.13, 4.86, 45.01], [-4.83, 4.53, 43.39], [-3.13, 4.86, 40.21], [-4.84, 4.53, 38.59], [-3.13, 4.86, 36.97], [-4.84, 4.52, 33.91], [-3.13, 4.85, 32.29], [-4.83, 4.51, 30.68]], "relaxed_positions_A": [[-3.41, -1.98, 7.53], [-5.12, -2.97, 8.94], [-5.12, -0.99, 10.35], [-3.41, -1.97, 13.26], [-5.12, -2.96, 14.66], [-5.12, -0.98, 16.07], [-3.41, -1.97, 18.98], [-5.12, -2.96, 20.39], [-5.12, -0.98, 21.79], [-3.41, -1.96, 24.68], [-5.12, -2.94, 26.08], [-5.12, -0.98, 27.49], [-5.12, 0.98, 7.53], [-6.83, -0.01, 8.94], [-6.83, 1.97, 10.35], [-5.12, 0.98, 13.26], [-6.82, 0.0, 14.66], [-6.82, 1.97, 16.07], [-5.12, 0.98, 18.98], [-6.82, 0.0, 20.39], [-6.82, 1.97, 21.79], [-5.12, 0.99, 24.68], [-6.83, 0.01, 26.07], [-6.82, 1.97, 27.47], [-1.71, 0.98, 7.53], [-3.42, -0.01, 8.94], [-3.41, 1.97, 10.35], [-1.71, 0.98, 13.26], [-3.41, 0.0, 14.66], [-3.41, 1.97, 16.07], [-1.71, 0.98, 18.98], [-3.41, 0.0, 20.39], [-3.41, 1.97, 21.79], [-1.71, 0.99, 24.68], [-3.42, 0.01, 26.09], [-3.4, 1.99, 27.48], [-3.41, 3.93, 7.53], [-5.12, 2.94, 8.94], [-5.12, 4.92, 10.35], [-3.41, 3.94, 13.26], [-5.12, 2.96, 14.66], [-5.12, 4.93, 16.07], [-3.41, 3.94, 18.98], [-5.12, 2.96, 20.39], [-5.12, 4.93, 21.79], [-3.41, 3.95, 24.68], [-5.12, 2.96, 26.08], [-5.12, 4.94, 27.47], [-6.83, 3.93, 7.53], [-1.71, 8.85, 8.94], [-6.83, -3.94, 10.35], [-6.82, 3.94, 13.26], [0.0, 0.0, 14.66], [-6.82, -3.94, 16.07], [-6.82, 3.94, 18.98], [0.0, 0.0, 20.39], [-6.82, -3.94, 21.79], [-6.83, 3.95, 24.68], [-0.0, 0.01, 26.08], [-6.83, -3.94, 27.48], [-6.83, -1.98, 7.53], [-1.71, 2.94, 8.94], [-1.71, 4.92, 10.35], [-6.82, -1.97, 13.26], [-1.71, 2.96, 14.66], [-1.71, 4.93, 16.07], [-6.82, -1.97, 18.98], [-1.71, 2.96, 20.39], [-1.71, 4.93, 21.79], [-6.83, -1.96, 24.67], [-1.71, 2.97, 26.07], [-1.7, 4.94, 27.48], [-1.71, 6.89, 7.53], [-3.42, 5.9, 8.94], [-1.71, -0.99, 10.35], [-1.71, 6.9, 13.26], [-3.41, 5.91, 14.66], [-1.71, -0.98, 16.07], [-1.71, 6.9, 18.98], [-3.41, 5.91, 20.39], [-1.71, -0.98, 21.79], [-1.71, 6.91, 24.68], [-3.41, 5.92, 26.08], [-1.71, -0.98, 27.49], [-4.85, -0.08, 53.07], [-6.55, -0.41, 51.45], [-4.85, -0.08, 49.83], [-6.55, -0.4, 46.75], [-4.84, -0.07, 45.13], [-6.55, -0.4, 43.51], [-4.85, -0.08, 40.34], [-6.55, -0.4, 38.72], [-4.85, -0.08, 37.1], [-6.55, -0.4, 33.94], [-4.84, -0.08, 32.32], [-6.55, -0.4, 30.7], [-7.69, 0.91, 53.07], [-2.57, 6.49, 51.45], [-7.69, 0.91, 49.83], [-2.57, 6.49, 46.75], [-7.69, 0.91, 45.13], [-2.57, 6.49, 43.51], [-7.69, 0.91, 40.34], [-2.57, 6.49, 38.72], [-7.69, 0.91, 37.1], [-2.56, 6.49, 33.94], [-7.68, 0.91, 32.32], [-2.56, 6.49, 30.7], [-2.0, -1.06, 53.07], [-3.71, -1.39, 51.45], [-2.0, -1.06, 49.83], [-3.71, -1.39, 46.75], [-2.0, -1.06, 45.13], [-3.71, -1.39, 43.51], [-2.0, -1.06, 40.34], [-3.71, -1.39, 38.72], [-2.0, -1.06, 37.1], [-3.7, -1.39, 33.94], [-1.99, -1.06, 32.32], [-3.7, -1.39, 30.7], [-5.42, 2.88, 53.07], [-7.12, 2.55, 51.45], [-5.42, 2.88, 49.83], [-7.12, 2.55, 46.75], [-5.41, 2.88, 45.13], [-7.12, 2.55, 43.51], [-5.41, 2.88, 40.34], [-7.12, 2.55, 38.72], [-5.41, 2.88, 37.1], [-7.12, 2.55, 33.95], [-5.41, 2.88, 32.33], [-7.12, 2.56, 30.71], [-6.55, -5.0, 53.07], [-1.43, 0.58, 51.45], [-6.55, -5.0, 49.83], [-1.43, 0.58, 46.75], [-6.55, -5.0, 45.13], [-1.43, 0.58, 43.51], [-6.55, -5.0, 40.34], [-1.43, 0.58, 38.72], [-6.55, -5.0, 37.1], [-1.43, 0.58, 33.94], [-6.55, -4.99, 32.33], [-1.43, 0.59, 30.7], [-2.57, 1.89, 53.07], [-4.28, 1.56, 51.45], [-2.57, 1.89, 49.83], [-4.27, 1.57, 46.75], [-2.57, 1.9, 45.13], [-4.27, 1.57, 43.51], [-2.57, 1.89, 40.34], [-4.28, 1.57, 38.72], [-2.57, 1.89, 37.1], [-4.27, 1.56, 33.95], [-2.57, 1.89, 32.32], [-4.28, 1.56, 30.71], [-4.28, -3.03, 53.07], [-5.98, -3.36, 51.45], [-4.28, -3.03, 49.83], [-5.98, -3.36, 46.75], [-4.28, -3.03, 45.13], [-5.98, -3.36, 43.51], [-4.28, -3.03, 40.34], [-5.98, -3.36, 38.72], [-4.28, -3.03, 37.1], [-5.98, -3.35, 33.95], [-4.27, -3.03, 32.33], [-5.97, -3.35, 30.71], [-7.12, -2.05, 53.07], [-2.0, 3.53, 51.45], [-7.12, -2.05, 49.83], [-2.0, 3.54, 46.75], [-7.12, -2.04, 45.13], [-2.0, 3.54, 43.51], [-7.12, -2.05, 40.34], [-2.0, 3.54, 38.72], [-7.12, -2.05, 37.1], [-2.0, 3.54, 33.94], [-7.12, -2.04, 32.32], [-2.0, 3.53, 30.7], [-3.14, 4.85, 53.07], [-4.85, 4.52, 51.45], [-3.14, 4.85, 49.83], [-4.84, 4.52, 46.75], [-3.14, 4.85, 45.13], [-4.84, 4.52, 43.51], [-3.14, 4.85, 40.34], [-4.85, 4.52, 38.72], [-3.14, 4.85, 37.1], [-4.84, 4.52, 33.95], [-3.13, 4.85, 32.32], [-4.84, 4.52, 30.72]], "largest_force_eV_per_A": 0.025}, "notes_on_the_results": {"warnings": ["In the slab of WS₂, the elements' potentials have shifted from the bulk's by amounts that differ by 0.33 eV, and their mean places its edges.", "In r²SCAN's narrower gaps the two crystals' bands overlap, so charge that passes between them may make the offsets too small."]}, "run_times": ["structure search with the learned potential PET-MAD and D3 (192 atoms): 206 s on 16 vCPUs (AMD EPYC).", "r²SCAN+rVV10 potentials and edges of a bulk crystal in our DFT code, 2 runs (3 to 6 atoms): 7 to 9 s each on 16 vCPUs (AMD EPYC, Intel Xeon).", "HSE06 band edges of a bulk crystal in our DFT code, 2 runs (3 to 6 atoms): 10 to 12 s each on 16 vCPUs (AMD EPYC, Intel Xeon).", "r²SCAN+rVV10 relaxation of a slab in our DFT code, 3 runs (84 to 192 atoms): 25 to 256 s each on 16 vCPUs (AMD EPYC, Intel Xeon).", "r²SCAN+rVV10 single point of a slab in our DFT code (192 atoms): 405 s on 60 vCPUs (Intel Xeon).", "r²SCAN+rVV10 single point of a slab in our DFT code, 2 runs (84 to 108 atoms): 56 to 128 s each on 16 vCPUs (AMD EPYC, Intel Xeon)."]}